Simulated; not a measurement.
{"series": "Core-level shifts of the host's atoms around a guest on a site of Hf next to N on a site of O in Hf₀.₅Zr₀.₅O₂ in hafnia's polar orthorhombic form, with Hf and Zr in alternate (001) planes", "what_changes": "the guest and the charge, and with them at times the shape or the kind of site", "about": "These values are gathered from the members' own records, and the series may have further members that aren't given here. A pair of members is compared in the methods that have both. The methods disagree on it if two put it in opposite orders, each by more than any stated margin, and it's otherwise too close to tell if one is within that margin. Signs are counted likewise. A percentage is null where the mean size is within the margin. Agreement between methods doesn't show that they're right.", "quantities": [{"quantity": "the O 1s shift of any O that is bonded to H, or else of the defect's own O, or else of the one whose bonds it changes most, or if our count of bonds finds none, of the one within 5.5 Å that has the largest initial-state shift, against its own site in the perfect crystal (or, if it's on none, the mean of the sites), in eV", "methods_and_checks": ["Each is a ΔSCF shift in VASP, with a whole core hole, on r²SCAN's structure in a cell of 144 sites, and is positive for a higher binding energy. A small v is a vacancy. This method missed its lab check: r²SCAN's shifts of hosts' atoms were a mean 56% off those measured for the same bonds at surfaces, at interfaces and in films, mostly too large at charged defects and too small at neutral ones, and its shifts of guests were 89% off. That of Si–H in silicon had the wrong sign, and no metal's line was checked."], "members": [{"member": "Ga_Hf–N_O(+2)", "note": "The O is on or near a site of its own, 1.5 Å from the nearest part of the defect, and has 1 N at 1.47 Å, 1 Hf at 2.25 Å and 2 Zr at 2.26 to 2.30 Å. The empty site of O is of kind 1 of 4, which has 2 Hf at 2.12 to 2.24 Å and 2 Zr at 2.15 to 2.26 Å in the perfect crystal.", "r²SCAN": 2.24, "HSE06": 2.28, "PBEsol": 2.2}, {"member": "La_Hf–N_O(+2)", "note": "The O is on or near a site of its own, 2.5 Å from the nearest part of the defect, and has 1 Hf at 2.08 Å, 2 Zr at 2.12 to 2.22 Å, 1 La at 2.48 Å and 1 N at 2.66 Å. The empty site of O is of kind 1 of 4, which has 2 Hf at 2.12 to 2.24 Å and 2 Zr at 2.15 to 2.26 Å in the perfect crystal.", "r²SCAN": 0.31, "HSE06": 0.33, "PBEsol": 0.3}, {"member": "La_Hf–N_O(0)", "note": "The O is on or near a site of its own, 2.4 Å from the nearest part of the defect, and has 2 Zr at 2.12 to 2.25 Å, 1 Hf at 2.16 Å and 1 La at 2.44 Å. The site of O that holds N is of kind 1 of 4, which has 2 Hf at 2.12 to 2.24 Å and 2 Zr at 2.15 to 2.26 Å in the perfect crystal. Another O's initial-state shift in r²SCAN is the other way, +2.13 eV against this one's -0.30.", "r²SCAN": -0.37, "HSE06": -0.39, "PBEsol": -0.35}, {"member": "Mg_Hf–N_O(+3)", "note": "The O is on or near a site of its own, 1.3 Å from the nearest part of the defect, and has 1 N at 1.27 Å, 1 Mg at 2.16 Å and 1 Zr at 2.43 Å. The empty site of O is of kind 3 of 4, which has 2 Hf at 2.04 to 2.13 Å and 1 Zr at 2.17 Å in the perfect crystal. With the hole the lowest empty level lies only 0.04 eV in r²SCAN and 0.03 eV in PBEsol above the highest filled one, at this k-point, and the far atoms feel only part of the charge that they do of a hole in the perfect crystal (57% in r²SCAN and 57% in PBEsol). So some charge may have fallen towards that hole, or another final state may lie close by, and this shift is less sure.", "r²SCAN": 4.25, "HSE06": 4.75, "PBEsol": 3.98}, {"member": "Mg_Hf–N_O(-1)", "note": "The O is on or near a site of its own, 1.5 Å from the nearest part of the defect, and has 1 N at 1.52 Å, 1 Mg at 1.97 Å and 1 Zr at 2.12 Å. The site of O that holds N is of kind 3 of 4, which has 2 Hf at 2.04 to 2.14 Å and 1 Zr at 2.17 Å in the perfect crystal. Another O's initial-state shift in r²SCAN is the other way, -0.61 eV against this one's +1.11.", "r²SCAN": 1.12, "HSE06": 1.08, "PBEsol": 1.12}], "agreement": {"margin": 0.1, "all methods": {"on_each_member's_sign": {"agree": 5, "disagree": 0}, "on_each_pair's_order": {"agree": 10, "disagree": 0}}, "HSE06 against r²SCAN": {"on_each_member's_sign": {"agree": 5, "disagree": 0}, "on_each_pair's_order": {"agree": 10, "disagree": 0}, "mean_difference": 0.1, "mean_absolute_difference_as_percent_of_the_mean_size": 7.5, "mean_absolute_difference_in_changes_between_members_as_percent_of_their_mean_size": 10.2}, "PBEsol against r²SCAN": {"on_each_member's_sign": {"agree": 5, "disagree": 0}, "on_each_pair's_order": {"agree": 10, "disagree": 0}, "mean_difference": -0.06, "mean_absolute_difference_as_percent_of_the_mean_size": 4.1, "mean_absolute_difference_in_changes_between_members_as_percent_of_their_mean_size": 5.6}}}, {"quantity": "the Hf 4f shift of the defect's own Hf, or else of the one whose bonds it changes most, or if our count of bonds finds none, of the one within 5.5 Å that has the largest initial-state shift, against its own site in the perfect crystal (or, if it's on none, the mean of the sites), in eV", "methods_and_checks": ["Each is a ΔSCF shift in VASP, with a whole core hole, on r²SCAN's structure in a cell of 144 sites, and is positive for a higher binding energy. A small v is a vacancy. This method missed its lab check: r²SCAN's shifts of hosts' atoms were a mean 56% off those measured for the same bonds at surfaces, at interfaces and in films, mostly too large at charged defects and too small at neutral ones, and its shifts of guests were 89% off. That of Si–H in silicon had the wrong sign, and no metal's line was checked. In our tests on a few gas molecules, this PAW file for Hf, with its frozen core, made Hf 4f shifts from the HfO₂ molecule's line about 0.3 eV (19%) larger than all-electron ΔSCF's in PySCF."], "members": [{"member": "Ga_Hf–N_O(-2)", "note": "The Hf is on or near a site of its own, 2.2 Å from the nearest part of the defect, and has 6 O at 2.04 to 2.30 Å and 1 N at 2.19 Å. The site of O that holds N is of kind 1 of 4, which has 2 Hf at 2.12 to 2.24 Å and 2 Zr at 2.15 to 2.26 Å in the perfect crystal.", "r²SCAN": -0.74, "HSE06": -0.78, "PBEsol": -0.69}, {"member": "La_Hf–N_O(+2)", "note": "The Hf is on or near a site of its own, 2.1 Å from the nearest part of the defect, and has 7 O at 1.96 to 2.80 Å and 1 N at 2.13 Å. The empty site of O is of kind 1 of 4, which has 2 Hf at 2.12 to 2.24 Å and 2 Zr at 2.15 to 2.26 Å in the perfect crystal.", "r²SCAN": 0.01, "HSE06": 0.04, "PBEsol": 0.01}, {"member": "La_Hf–N_O(0)", "note": "The Hf is on or near a site of its own, 2.1 Å from the nearest part of the defect, and has 6 O at 2.00 to 2.24 Å and 1 N at 2.14 Å. The site of O that holds N is of kind 1 of 4, which has 2 Hf at 2.12 to 2.24 Å and 2 Zr at 2.15 to 2.26 Å in the perfect crystal.", "r²SCAN": -0.3, "HSE06": -0.3, "PBEsol": -0.28}], "agreement": {"margin": 0.1, "all methods": {"on_each_member's_sign": {"agree": 2, "disagree": 0, "too_close_to_tell": 1}, "on_each_pair's_order": {"agree": 3, "disagree": 0}}, "HSE06 against r²SCAN": {"on_each_member's_sign": {"agree": 2, "disagree": 0, "too_close_to_tell": 1}, "on_each_pair's_order": {"agree": 3, "disagree": 0}, "mean_difference": -0.00333, "mean_absolute_difference_as_percent_of_the_mean_size": 6.7, "mean_absolute_difference_in_changes_between_members_as_percent_of_their_mean_size": 9.3}, "PBEsol against r²SCAN": {"on_each_member's_sign": {"agree": 2, "disagree": 0, "too_close_to_tell": 1}, "on_each_pair's_order": {"agree": 3, "disagree": 0}, "mean_difference": 0.0233, "mean_absolute_difference_as_percent_of_the_mean_size": 6.7, "mean_absolute_difference_in_changes_between_members_as_percent_of_their_mean_size": 6.7}}}]}